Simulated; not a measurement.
{"formula": "SrPd3Si2", "space_group": "Imma", "property": "orbital make-up of the electronic states", "method": {"name": "r²SCAN, with Löwdin's projections of the states", "program": "our DFT code", "known_error": "In our tests on 61 crystals, our DFT code and VASP agreed within 0.05 eV on a centre and 1 point on a share nine times in ten, but another choice of orbitals often changes a share by 10 to 60% of itself, and typically moves a centre by 0.1 eV, or by 0.3 for an early metal's d and 0.7 for a metal's p."}, "notes": ["Our DFT code projects the states on free atoms' orbitals, made orthogonal by Löwdin's method, and our own script averages over energy, so counts and shares are approximate.", "A shell's centre is the mean energy of the middle 80% of its filled states, over all its element's atoms, and its marks are the means around their 10% and 90% points. Its count includes its share of the bonds, so a formally empty shell has one too.", "Energies are from the Fermi level, and states are counted down to −12 eV, or −17 for Si 3p. A shell may have gaps between its marks, so its centre is a mean and needn't be a level. Weight in a distant band can pull a mark far out, and the centre too.", "Densities of states are of both spins, and are converged to about 5%, except beside narrow peaks and in dips. Those at the Fermi level are averaged over about 0.1 eV, so beside a steep edge they take in its tail.", "The rest of the states lies in shells that aren't named, such as most elements' outer s, or in no orbital, as between the atoms. Most metals' empty p shells aren't projected on, so their neighbours' counts and shares take in part of that weight.", "The empty d shell of Sr is projected on for the shares, and not for the counts.", "The d shell of Sr is wide enough to take in part of the neighbours' states, so its weight at the Fermi level can be too high."], "structure": {"cell": {"a": 7.146, "b": 10.18, "c": 5.775}, "sites": [["Sr", "4e", 0, 0.25, 0.7145], ["Pd", "4c", 0.25, 0.25, 0.25], ["Pd", "8f", 0.2957, 0, 0], ["Si", "8h", 0, 0.0774, 0.1854]], "relaxed_in": "r²SCAN", "starting_structure": "a guess, made by putting other elements into another crystal's structure, and relaxing or resizing it with learned potentials"}, "values": {"filled_shells": {"Pd 4d": {"electrons_per_atom": 9.4, "centre_eV": -3.94, "lower_mark_eV": -5.8, "upper_mark_eV": -2.4}, "Si 3p": {"electrons_per_atom": 3.0, "centre_eV": -4.02, "lower_mark_eV": -6.9, "upper_mark_eV": -0.8}}, "states_at_the_fermi_level_per_eV_per_atom": 0.48, "mean_states_per_eV_per_atom_in_ranges_from_the_fermi_level": {"−1.5 to 0 eV": 0.3, "−0.3 to 0 eV": 0.42, "0 to 0.3 eV": 0.42, "0 to 1.5 eV": 0.37}, "shares_at_the_fermi_level_percent": {"Si 3p": 29, "Pd 4d": 25, "Sr 4d": 22, "the rest": 24}, "states_at_the_fermi_level_per_eV_per_atom_of_its_element": {"Sr 4d": 0.61, "Pd 4d": 0.24, "Si 3p": 0.42}}, "ground_state": {"method": "r²SCAN", "program": "our DFT code", "energy_above_hull_meV_per_atom": 0, "magnetic_order": "none"}, "notes_on_the_results": {"notes": ["Within 1.5 eV of the Fermi level the density of states, per eV and atom and averaged over about 0.1 eV, is highest (0.48) at −0.05 eV. Within 1.5 eV of the Fermi level it is lowest (0.18) at −1.00 eV.", "The remaining notes are on the crystal's structure and ground state.", "The crystal's relaxation began in space group Imm2 with 12 atoms in the primitive cell, and ended within 0.03 Å of the higher symmetry of space group Imma."]}, "run_times": {"this_property": ["Our DFT code, r²SCAN single point with density of states, 2 runs (12 atoms, 8×8×8 k-mesh, 15×15×15 k-mesh for the density of states): 55 to 58 s each on 16 vCPUs (AMD EPYC).", "Of these, the runs added for the analysis of the shells (methods run: r²SCAN) used 15 vCPU-minutes.", "Of these, the runs added for the analysis of the Fermi level (methods run: r²SCAN) used 15 vCPU-minutes.", "A calculation may also rest on runs that weren't added for it."]}}